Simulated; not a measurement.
{"formula": "BaAgGa", "space_group": "C2/m", "property": "orbital make-up of the electronic states", "method": {"name": "r²SCAN, with Löwdin's projections of the states", "program": "our DFT code", "known_error": "In our tests on 61 crystals, our DFT code and VASP agreed within 0.05 eV on a centre and 1 point on a share nine times in ten, but another choice of orbitals often changes a share by 10 to 60% of itself, and typically moves a centre by 0.1 eV, or by 0.3 for an early metal's d and 0.7 for a metal's p."}, "notes": ["Our DFT code projects the states on free atoms' orbitals, made orthogonal by Löwdin's method, and our own script averages over energy, so counts and shares are approximate.", "A shell's centre is the mean energy of the middle 80% of its filled states, over all its element's atoms, and its marks are the means around their 10% and 90% points. Its count includes its share of the bonds, so a formally empty shell has one too.", "Energies are from the Fermi level, and states are counted down to −12 eV, or −17 for Ba 5p, Ga 4s and Ga 4p. A shell may have gaps between its marks, so its centre is a mean and needn't be a level. Weight in a distant band can pull a mark far out, and the centre too.", "Densities of states are of both spins, and are converged to about 5%, except beside narrow peaks and in dips. Those at the Fermi level are averaged over about 0.1 eV, so beside a steep edge they take in its tail.", "The rest of the states lies in shells that aren't named, such as most elements' outer s, or in no orbital, as between the atoms. Most metals' empty p shells aren't projected on, so their neighbours' counts and shares take in part of that weight.", "The empty d shell of Ba is projected on for the shares, and not for the counts.", "The d shell of Ba is wide enough to take in part of the neighbours' states, so its weight at the Fermi level can be too high.", "These states are calculated without spin–orbit coupling, which would split Ba 5p."], "caution": "The crystal's structure or ground state is in some doubt; see the notes after the results.", "values": {"filled_shells": {"Ba 5p": {"electrons_per_atom": 6.0, "centre_eV": -14.06, "lower_mark_eV": -14.4, "upper_mark_eV": -13.7}, "Ag 4d": {"electrons_per_atom": 9.8, "centre_eV": -4.91, "lower_mark_eV": -5.4, "upper_mark_eV": -4.4}, "Ga 4s": {"electrons_per_atom": 1.5, "centre_eV": -6.06, "lower_mark_eV": -7.6, "upper_mark_eV": -2.0}, "Ga 4p": {"electrons_per_atom": 2.8, "centre_eV": -1.9, "lower_mark_eV": -6.3, "upper_mark_eV": -0.4}}, "states_at_the_fermi_level_per_eV_per_atom": 0.41, "mean_states_per_eV_per_atom_in_ranges_from_the_fermi_level": {"−1.5 to 0 eV": 0.52, "−0.3 to 0 eV": 0.36, "0 to 0.3 eV": 0.46, "0 to 1.5 eV": 0.5}, "shares_at_the_fermi_level_percent": {"Ga 4p": 42, "Ba 5d": 39, "Ag 4d": 3, "Ga 4s": 3, "the rest": 14}, "states_at_the_fermi_level_per_eV_per_atom_of_its_element": {"Ba 5d": 0.47, "Ag 4d": 0.039, "Ga 4s": 0.033, "Ga 4p": 0.51}}, "structure": {"cell": {"a": 11.099, "b": 4.874, "c": 8.35, "beta": 132.3}, "sites": [["Ba", "4i", 0.229, 0, 0.1738], ["Ag", "4i", 0.3994, 0, 0.686], ["Ga", "4i", 0.0512, 0, 0.4009]], "relaxed_in": "r²SCAN", "starting_structure": "a guess, made by putting other elements into a known structure and scaling its cell"}, "ground_state": {"method": "r²SCAN", "program": "our DFT code", "energy_above_hull_meV_per_atom": 68, "magnetic_order": "none"}, "notes_on_the_results": {"notes": ["Within 1.5 eV of the Fermi level the density of states, per eV and atom and averaged over about 0.1 eV, is highest (0.96) at −0.45 eV. It stays above half of that from −1.03 to −0.28 eV. Within 1.5 eV of the Fermi level it is lowest (0.27) at +1.20 eV.", "The remaining notes are on the crystal's structure and ground state.", "The crystal's relaxation moved far from the starting structure."]}, "run_times": {"this_property": ["Our DFT code, r²SCAN single point with density of states, 2 runs (6 atoms, 9×9×9 k-mesh, 16×16×16 k-mesh for the density of states): 84 to 92 s each on 16 vCPUs (Intel Xeon).", "Of these, the runs added for the analysis of the shells (methods run: r²SCAN) used 25 vCPU-minutes.", "Of these, the runs added for the analysis of the Fermi level (methods run: r²SCAN) used 22 vCPU-minutes.", "A calculation may also rest on runs that weren't added for it."]}}